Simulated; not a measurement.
{"material": "Cmcm Sr₂Ta₂O₇(010) on Pnma Sb₂Se₃(100)", "family": "junctions of semiconductors and insulators", "design": {"substrate": "Sb2Se3", "film": "Sr2Ta2O7", "fit": 1}, "method": "One abrupt interface between two stoichiometric slabs in vacuum, at 0 K, with the film strained to the substrate. Indices are on the axes of each space group's standard setting. Each crystal was relaxed beforehand in r²SCAN+rVV10 in VASP. The learned potential PET-MAD ranked its faces and endings, and with D3 chose the arrangement, and but for magnetic metals and some other magnets set the film's thinning and inner displacements and each slab's far face, which DFT holds as they are. r²SCAN+rVV10 in our DFT code (PAW, 480 eV, dipole correction) relaxed up to 6 Å on each side of the interface, and the same atoms of each slab alone, for up to three pairs of endings. The values are those of the pair with the highest work of separation less the cost of its two cuts, which is the potential's less what the bare slabs gain in DFT. Band edges are those of the unstrained bulk crystals in HSE06, plus any spin–orbit shift from r²SCAN in VASP, lined up by the atoms' potentials in each slab's middle, and followed to the interface along any field there.", "check_against_measurements": {"summary": "The valence offsets were compared with published measurements on 103 pairs, whatever face was measured, and the conduction offsets on 40, many of them derived from measured gaps. They were 0.91 and 0.93 eV off (root mean square). Half of the valence offsets were within 0.38 eV, but 19 missed by over 1 eV, and the worst by 3.9 eV. Sorted afterwards, those with a face that is said to be made neutral by a partly filled plane, or with a warning of a field, did no better than predicting no change, and those with a gap of over 6 eV were about 1.2 eV off. The work and the dipole are unchecked. About a fifth of the library was added after this comparison: most of its magnets, ordered alloys and semimetals, every crystal of over 24 atoms, and those with Pr, Nd or a noble gas.", "properties": {"valence offset": {"bar": "missed, with a mean error in a change of 0.92 eV, against a bar of 0.35 and 1.76 for predicting no change", "least_change_taken_as_resolved": "0.95 eV"}, "conduction offset": {"bar": "missed, with a mean error in a change of 0.70 eV, against a bar of 0.35 and 1.42 for predicting no change", "least_change_taken_as_resolved": "0.95 eV"}}}, "known_limit": "Our DFT code often warns that a k-mesh, which is shifted off Γ, lacks the crystal's symmetry. For 107 bulk crystals with that warning, the HSE06 gaps were within 0.1 eV of VASP's. Its effect on the slabs is untested.", "warnings": ["Nothing tests how far the two crystals would react in time, or whether this interface could be grown. Other faces, endings or oxygen contents can give very different values."], "substrate": {"formula": "Sb2Se3", "space_group": "Pnma", "lattice_lengths_A": [11.993, 3.991, 11.636], "face": "(100)", "cells_in_the_ending": 1, "outer_planes_before_relaxing": "Se, SbSe at 0.9 Å, SbSe at 2.0 Å, SbSe at 3.0 Å", "on_the_relaxed_bare_face": "each element's outermost atom lies at a depth of 0.0 Å for Se and 0.9 Å for Sb", "hse06_gap_eV": 1.34, "r2scan_rvv10_gap_without_spin_orbit_coupling_eV": 1.12, "spin_orbit_coupling_included": true, "bare_ionisation_energy_eV": 5.47, "bare_electron_affinity_eV": 4.13}, "film": {"formula": "Sr2Ta2O7", "space_group": "Cmcm", "lattice_lengths_A": [3.955, 27.185, 5.689], "face": "(010)", "cells_in_the_ending": 1, "outer_planes_before_relaxing": "SrO₂, TaO at 1.6 Å", "on_the_relaxed_bare_face": "each element's outermost atom lies at a depth of 0.0 Å for O, 0.5 Å for Sr and 1.2 Å for Ta", "note": "The lattice lengths are the unstrained crystal's, and the bare levels the strained film's.", "hse06_gap_eV": 4.36, "r2scan_rvv10_gap_without_spin_orbit_coupling_eV": 3.43, "spin_orbit_coupling_included": true, "bare_ionisation_energy_eV": 7.55, "bare_electron_affinity_eV": 3.19}, "fit": "2 cells of Sr₂Ta₂O₇(010) on 1 of Sb₂Se₃(100), with [100] along [010], in 46.4 Å² and 128 atoms; the film is strained by +2.3% and +0.9% in the plane and −1.0% along its normal", "values": {"valence_offset_eV": -1.93, "conduction_offset_eV": 1.09, "work_of_separation_J_per_m2": 0.32, "shortest_distance_across_A": 2.8, "interface_dipole_eV": 0.15, "alignment": "straddling (type I), with the lower conduction edge in Sb₂Se₃ and the higher valence edge in Sb₂Se₃"}, "standard_errors": {}, "definitions": {"valence_offset_eV": "The film's valence edge less the substrate's.", "conduction_offset_eV": "The film's conduction edge less the substrate's.", "work_of_separation_J_per_m2": "The energy to part the interface into two relaxed slabs, with the film still strained.", "shortest_distance_across_A": "The shortest distance between an atom of the substrate and one of the film.", "interface_dipole_eV": "How far joining raises the film's levels against the substrate's, from where a common vacuum level puts them."}, "search": ["the learned potential PET-MAD, with D3's dispersion, relaxed 32 placings, and has a work of separation of 0.33 J/m² for this one", "Sb₂Se₃ ends, before relaxing and in one cell of its face, in Se, SbSe at 0.9 Å, SbSe at 2.0 Å, SbSe at 3.0 Å", "Sr₂Ta₂O₇ ends, before relaxing and in one cell of its face, in SrO₂, TaO at 1.6 Å"], "other_endings": [], "bonding": "shortest distance across 2.80 Å (O–Sb, the film's atom first); contacts within 1.17 times their covalent radii and 0.7 Å of both atoms' shortest: Sr–Se 6.5 per nm² at 3.38–3.59 Å", "structure": {"cell_A": [[3.991, 0.0, 0.0], [0.0, 11.636, 0.0], [0.0, 0.0, 64.0]], "symbols": "Se Sb Se Se Sb Sb Se Se Sb Se Se Sb Se Se Sb Sb Se Se Sb Se Se Sb Se Se Sb Sb Se Se Sb Se Se Sb Se Se Sb Sb Se Se Sb Se Sr O O Ta O O O Ta Sr O O O O Sr Ta O O O Ta O O Sr Sr O O Ta O O O Ta Sr O O O O Sr Ta O O O Ta O O Sr Sr O O Ta O O O Ta Sr O O O O Sr Ta O O O Ta O O Sr Sr O O Ta O O O Ta Sr O O O O Sr Ta O O O Ta O O Sr", "substrate_atoms": 40, "positions_from_the_learned_potential_A": [[0.99, 2.22, 7.1], [2.99, 0.53, 7.97], [2.99, 5.28, 7.91], [1.0, 10.08, 9.09], [0.99, 4.04, 9.16], [2.99, 7.88, 10.07], [2.99, 1.49, 10.35], [0.99, 6.42, 11.18], [0.99, 11.21, 11.42], [2.99, 9.39, 12.25], [1.0, 3.57, 13.2], [2.99, 5.38, 13.98], [2.99, 0.63, 14.19], [1.0, 7.3, 15.08], [1.0, 2.0, 15.36], [2.99, 9.64, 16.08], [2.99, 4.33, 16.36], [1.0, 11.0, 17.25], [1.0, 6.26, 17.46], [2.99, 8.07, 18.24], [1.0, 2.25, 19.2], [2.99, 0.44, 19.98], [2.99, 5.18, 20.19], [1.0, 10.15, 21.08], [1.0, 3.82, 21.36], [2.99, 7.81, 22.08], [2.99, 1.49, 22.36], [1.0, 6.45, 23.25], [1.0, 11.2, 23.46], [2.99, 9.39, 24.24], [0.99, 3.6, 25.21], [2.98, 5.4, 26.03], [2.99, 0.65, 26.2], [0.98, 7.33, 27.12], [0.99, 2.04, 27.36], [2.97, 9.67, 28.02], [2.98, 4.32, 28.39], [0.98, 11.03, 29.25], [0.98, 6.32, 29.53], [2.98, 8.07, 30.2], [0.95, 7.7, 56.41], [2.95, 9.15, 56.89], [2.95, 0.44, 56.9], [2.95, 10.62, 55.8], [0.95, 10.63, 55.44], [2.95, 9.19, 54.09], [2.94, 0.44, 54.1], [2.96, 7.72, 52.88], [0.96, 10.63, 52.86], [0.95, 7.72, 52.66], [2.95, 9.18, 51.4], [2.95, 0.45, 51.4], [0.95, 10.63, 50.13], [0.95, 7.72, 49.96], [2.95, 10.63, 49.91], [2.95, 9.15, 48.71], [2.95, 6.29, 48.71], [0.95, 7.72, 47.38], [2.95, 7.72, 47.09], [2.95, 9.08, 45.82], [2.95, 6.36, 45.82], [0.95, 10.63, 45.69], [2.95, 7.72, 43.65], [0.95, 9.27, 43.52], [0.95, 0.35, 43.52], [0.95, 10.63, 42.25], [2.95, 10.63, 41.96], [0.95, 9.2, 40.64], [0.95, 0.43, 40.64], [0.95, 7.72, 39.43], [2.95, 10.63, 39.38], [2.95, 7.72, 39.21], [0.95, 9.18, 37.95], [0.95, 0.45, 37.94], [2.95, 10.64, 36.66], [2.95, 7.77, 36.51], [0.95, 10.66, 36.44], [0.95, 9.08, 35.34], [0.95, 6.2, 35.17], [2.95, 7.71, 33.91], [0.96, 7.88, 33.58], [0.96, 9.36, 32.52], [0.95, 6.44, 32.39], [2.95, 10.83, 32.12], [0.95, 1.88, 56.41], [2.95, 3.33, 56.89], [2.95, 6.26, 56.9], [2.95, 4.8, 55.8], [0.95, 4.81, 55.44], [2.95, 3.37, 54.09], [2.94, 6.26, 54.1], [2.96, 1.9, 52.88], [0.96, 4.81, 52.86], [0.95, 1.9, 52.66], [2.95, 3.36, 51.4], [2.95, 6.27, 51.4], [0.95, 4.81, 50.13], [0.95, 1.9, 49.96], [2.95, 4.81, 49.91], [2.95, 3.33, 48.71], [2.95, 0.47, 48.71], [0.95, 1.91, 47.38], [2.95, 1.9, 47.09], [2.95, 3.26, 45.82], [2.95, 0.54, 45.82], [0.95, 4.81, 45.69], [2.95, 1.9, 43.65], [0.95, 3.45, 43.52], [0.95, 6.17, 43.52], [0.95, 4.81, 42.25], [2.95, 4.81, 41.96], [0.95, 3.38, 40.64], [0.95, 6.24, 40.64], [0.95, 1.9, 39.43], [2.95, 4.81, 39.38], [2.95, 1.9, 39.21], [0.95, 3.36, 37.95], [0.95, 6.27, 37.94], [2.95, 4.82, 36.64], [2.95, 1.9, 36.46], [0.96, 4.82, 36.47], [0.95, 3.31, 35.3], [0.95, 0.47, 35.23], [2.95, 2.0, 33.87], [0.96, 2.02, 33.53], [0.96, 3.56, 32.55], [0.95, 0.65, 32.3], [2.95, 5.01, 33.14]], "relaxed_positions_A": [[0.99, 2.22, 7.1], [2.99, 0.53, 7.97], [2.99, 5.28, 7.91], [1.0, 10.08, 9.09], [0.99, 4.04, 9.16], [2.99, 7.88, 10.07], [2.99, 1.49, 10.35], [0.99, 6.42, 11.18], [0.99, 11.21, 11.42], [2.99, 9.39, 12.25], [1.0, 3.57, 13.2], [2.99, 5.38, 13.98], [2.99, 0.63, 14.19], [1.0, 7.3, 15.08], [1.0, 2.0, 15.36], [2.99, 9.64, 16.08], [2.99, 4.33, 16.36], [1.0, 11.0, 17.25], [1.0, 6.26, 17.46], [2.99, 8.07, 18.24], [1.0, 2.25, 19.2], [2.99, 0.44, 19.98], [2.99, 5.18, 20.19], [1.0, 10.15, 21.08], [1.0, 3.82, 21.36], [2.99, 7.81, 22.08], [2.99, 1.49, 22.36], [1.0, 6.45, 23.25], [1.0, 11.2, 23.46], [2.99, 9.39, 24.24], [0.98, 3.59, 25.19], [2.97, 5.4, 26.02], [2.98, 0.65, 26.17], [0.98, 7.32, 27.11], [0.98, 2.05, 27.34], [2.97, 9.68, 27.96], [2.98, 4.29, 28.36], [0.98, 11.02, 29.21], [0.98, 6.35, 29.55], [2.97, 8.11, 30.17], [0.96, 7.71, 56.39], [2.95, 9.16, 56.87], [2.96, 0.45, 56.88], [2.96, 10.63, 55.78], [0.96, 10.64, 55.42], [2.95, 9.2, 54.07], [2.95, 0.45, 54.07], [2.96, 7.73, 52.85], [0.96, 10.64, 52.83], [0.96, 7.73, 52.64], [2.95, 9.19, 51.38], [2.95, 0.46, 51.37], [0.96, 10.64, 50.1], [0.96, 7.73, 49.94], [2.95, 10.64, 49.89], [2.95, 9.16, 48.68], [2.95, 6.3, 48.68], [0.96, 7.73, 47.36], [2.95, 7.73, 47.07], [2.95, 9.09, 45.79], [2.95, 6.37, 45.8], [0.96, 10.64, 45.67], [2.95, 7.73, 43.63], [0.96, 9.28, 43.5], [0.96, 0.36, 43.5], [0.96, 10.64, 42.23], [2.95, 10.64, 41.94], [0.96, 9.21, 40.61], [0.95, 0.44, 40.61], [0.96, 7.73, 39.41], [2.95, 10.64, 39.36], [2.95, 7.73, 39.19], [0.95, 9.19, 37.93], [0.96, 0.46, 37.92], [2.95, 10.65, 36.63], [2.95, 7.78, 36.49], [0.96, 10.66, 36.42], [0.96, 9.09, 35.31], [0.96, 6.2, 35.14], [2.95, 7.71, 33.9], [0.96, 7.87, 33.56], [0.96, 9.36, 32.51], [0.96, 6.45, 32.35], [2.95, 10.84, 32.17], [0.96, 1.89, 56.39], [2.95, 3.34, 56.87], [2.96, 6.27, 56.88], [2.96, 4.81, 55.78], [0.96, 4.82, 55.42], [2.95, 3.38, 54.07], [2.95, 6.27, 54.07], [2.96, 1.91, 52.85], [0.96, 4.82, 52.83], [0.96, 1.91, 52.64], [2.95, 3.37, 51.38], [2.95, 6.28, 51.37], [0.96, 4.82, 50.1], [0.96, 1.91, 49.94], [2.95, 4.82, 49.89], [2.95, 3.34, 48.68], [2.95, 0.48, 48.68], [0.96, 1.91, 47.36], [2.95, 1.91, 47.07], [2.95, 3.27, 45.79], [2.95, 0.55, 45.8], [0.96, 4.82, 45.67], [2.95, 1.91, 43.63], [0.96, 3.46, 43.5], [0.96, 6.18, 43.5], [0.96, 4.82, 42.23], [2.95, 4.82, 41.94], [0.96, 3.39, 40.61], [0.95, 6.25, 40.61], [0.96, 1.91, 39.41], [2.95, 4.82, 39.36], [2.95, 1.91, 39.19], [0.95, 3.37, 37.93], [0.96, 6.28, 37.92], [2.95, 4.84, 36.62], [2.95, 1.9, 36.45], [0.96, 4.82, 36.46], [0.96, 3.32, 35.29], [0.96, 0.47, 35.2], [2.95, 2.0, 33.87], [0.96, 2.02, 33.53], [0.96, 3.56, 32.54], [0.96, 0.66, 32.29], [2.95, 5.0, 33.15]], "largest_force_eV_per_A": 0.042}, "run_times": ["structure search with the learned potential PET-MAD and D3 (128 atoms): 439 s on 16 vCPUs (AMD EPYC).", "r²SCAN+rVV10 potentials and edges of a bulk crystal in our DFT code, 2 runs (20 to 22 atoms): 7 to 27 s each on 16 vCPUs (AMD EPYC).", "HSE06 band edges of a bulk crystal in our DFT code (20 atoms): 43 s on 16 vCPUs (AMD EPYC).", "HSE06 band edges of a bulk crystal in our DFT code (22 atoms): 16 s on 60 vCPUs (Intel Xeon).", "r²SCAN+rVV10 relaxation of a slab in our DFT code, 3 runs (40 to 128 atoms): 65 to 947 s each on 16 vCPUs (AMD EPYC).", "r²SCAN+rVV10 single point of a slab in our DFT code, 3 runs (40 to 128 atoms): 34 to 236 s each on 16 vCPUs (AMD EPYC, Intel Xeon)."]}